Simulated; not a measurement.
{"reaction": "Sn(CH3)4 + OH → Sn(CH2)(CH3)3 + H2O", "what": "Abstraction in the gas: OH takes H from C.", "about": "One reaction of two uncharged molecules in the gas. The first is a precursor for atomic layer or chemical vapour deposition, a fragment of one or the product of its earlier exchanges, and the other a co-reactant, etchant, by-product or radical that it may meet. Such reactions run where doses overlap, and are only analogues of those on a surface. The reaction was listed by rule, so the same pair may react faster in another way, and its molecules may never have been made. Each is taken as a monomer, though some, such as BH3 and many of Al's, dimerise. Formulas show which atoms are joined, and no multiple bonds.", "method": {"program": "PySCF 2.15.1, in Gaussian basis sets with density fitting. Elements beyond Kr have scalar-relativistic core potentials, and lighter ones no relativity.", "search": "The learned potential OrbMol-v2 searched each molecule's shapes, conformers and spins. It sought the path from random guesses with the bonds half made, and by drawing the free molecules together, and followed each saddle down on both sides. Isomers of one complex are taken to interconvert freely.", "structures": "The lowest few forms of each molecule and the lowest path's saddles were relaxed in ωB97X-D3(BJ), in def2-TZVP with def2-SVP on C and H. So were that path's intermediates, and the reactants' complex and the deepest one where the potential binds them by over 34 kJ/mol, in one whole spin. That functional also gave the harmonic vibrations (by finite differences), the dipoles, the Mayer bond orders and the Hirshfeld charges, whose free atoms are spherical, spin-restricted Hartree–Fock ones.", "energies": "Single points on those structures in def2-TZVPD, with no counterpoise correction. ωB97M-V is the main method, and each molecule has the spin that is lowest in it. Open shells are unrestricted, and so is a singlet saddle, pair's complex or molecule with a partly filled d shell, where ωB97X-D3(BJ) finds that lower. Those states were tested for stability only in that functional, from which the others start. The d⁰ molecules of Cr, Ru and Os were tested too, unless a doubt says otherwise, but are taken as open shells only where all four functionals prefer that by 8 kJ/mol or more, since exact exchange favours it. Other singlet molecules are restricted and untested. r²SCAN has no exact exchange, and usually puts barriers too low. Spin–orbit coupling is left out, but for the levels of free O, OH and halogen atoms, which are from separate first-order PBE0 runs in our DFT code.", "CCSD(T)": "On restricted Hartree–Fock orbitals with a frozen core, in def2-TZVPP, plus MP2's change on going to def2-QZVPP. It isn't extrapolated to a complete basis. Transition metals' outer s and p shells, and the d shells of Ga to Br and In to I, are correlated in these valence bases with no counterpoise correction, which overbinds their saddles and complexes (by up to 26 kJ/mol, or 39%, in a few tests in MP2).", "thermal_terms": "Ideal gases at 1 bar, of rigid rotors with unscaled harmonic vibrations, each in one conformer. The entropy of modes under about 100 cm⁻¹ is damped by Grimme's formula. All the methods share these terms.", "rates": "Transition-state theory from the free reactants over each saddle, with Eckart's tunnelling. That is in series with their meeting, as hard spheres 5 Å across, and with the products' parting, by detailed balance with such a meeting (or for a single product, with its falling apart at kT/h). They're forward rates, in the limit of high pressure, with any complex in a steady state. An error of 10 kJ/mol changes one eightfold at 300 °C. The shared entropies' error can be tenfold too, and isn't in the spread."}, "known_errors": ["Against measurements on small molecules, ωB97M-V missed three of our five marks. Its reaction enthalpies are off by 7 kJ/mol on average (8%) in 27 cases with no transition metal, which passed, and by 20 (24%) in 14 with one, which missed. Its 16 rates of abstraction are off threefold on average, which passed. Its 12 other rates are off twentyfold, and their changes between like cases by 106%, which missed. The worst are its only two of transition metals: Ti(NMe2)4 with NH3 is ten million times too slow, for no known reason, and Fe(CO)4 with H2, which changes spin, 20,000 times too fast. Its 20 activation energies are off by 7 kJ/mol (42%), which missed. In that order CCSD(T), which lacks that Ti case, is off by 6%, 16%, elevenfold, eightfold and 21%. Four more cases have no calculated rate. Nearly all the rates are of silanes and germanes, and none is of Mo, W, Ru, Rh or Ir, nor of an exchange between centres, a silylation, an addition to an oxo or a transfer of O.", "In 47 random cases with a rate, most of them small, a separate search from other random starts gave one over ten times higher in 1 (2%), by 300,000 times, and over ten times lower in 2.", "DFT refines only the potential's lowest saddle for a stage, unless that fails. "], "molecules": {"Sn(CH3)4": {"spin": "singlet", "reacting_bonds": ["C–H 1.10 Å, order 0.95"], "charges_e": ["Sn +0.52", "C -0.26"], "dipole_D": 0.0, "symmetry_number": 12}, "OH": {"spin": "doublet", "dipole_D": 1.75, "symmetry_number": 1}, "Sn(CH2)(CH3)3": {"spin": "doublet", "charges_e": ["Sn +0.51"], "dipole_D": 0.2, "symmetry_number": 1}, "H2O": {"spin": "singlet", "reacting_bonds": ["O–H 0.96 Å, order 1.00"], "dipole_D": 2.05, "symmetry_number": 2}}, "reaction_enthalpy_at_298_K_kJ_mol": {"ωB97M-V": -59.9, "PW6B95-D3(BJ)": -59.1, "PBE0-D3(BJ)": -61.7, "r²SCAN-D4": -68.3, "CCSD(T)": -67.1, "range": "9.2 kJ/mol, 15% of their mean size", "signs": "agree"}, "of_which_zero_point_kJ_mol": -2.9, "reaction_entropy_at_298_K_J_mol_K": 39.5, "ωB97M-V_reaction_free_energy_at_1_bar_kJ_mol": {"100 °C": -74.5, "200 °C": -78.4, "300 °C": -82.3, "400 °C": -86.1}, "paths": [{"whole_spin": "doublet", "tries": 224, "path": "The lowest found. A lower one may exist.", "stages": [{"saddle_between": "the reactants' complex and the products' complex, by descents on the potential, whose saddle is like this one", "imaginary_mode_cm-1": "519i", "enthalpy_over_the_free_reactants_at_298_K_kJ_mol": {"ωB97M-V": 0.2, "PW6B95-D3(BJ)": -10.9, "PBE0-D3(BJ)": -15.3, "r²SCAN-D4": -27.4, "CCSD(T)": 4.5, "range": "31.9 kJ/mol, 274% of their mean size", "signs": "differ"}, "of_which_zero_point_kJ_mol": -5.2, "entropy_at_298_K_J_mol_K": -108.2, "parting": ["C–H 1.19 Å, order 0.71"], "forming": ["O–H 1.38 Å, order 0.34"], "charge_on_the_first_reactants_atoms_e": 0.09, "spin_on_them": 0.35, "structure_Å": "Sn 0.00 0.00 0.00; C 0.28 1.49 -1.50; H -0.08 1.13 -2.47; H 1.35 1.74 -1.60; H -0.27 2.40 -1.23; C -2.05 -0.55 0.14; H -2.19 -1.35 0.89; H -2.43 -0.92 -0.82; H -2.65 0.32 0.45; C 0.57 0.85 1.88; H 0.39 0.21 2.75; H 1.59 1.27 1.91; H -0.18 1.77 1.96; C 1.22 -1.71 -0.40; H 0.93 -2.17 -1.36; H 2.28 -1.43 -0.45; H 1.10 -2.46 0.40; O -0.98 2.87 2.19; H -0.62 3.11 3.06"}]}], "rates": {"°C": [100, 200, 300, 400], "log10_rate_constant_cm3_per_molecule_and_s": {"ωB97M-V": [-12.1, -12.1, -12.0, -11.9], "PW6B95-D3(BJ)": [-10.6, -10.9, -11.0, -11.1], "PBE0-D3(BJ)": [-10.1, -10.4, -10.6, -10.7], "r²SCAN-D4": [-9.3, -9.4, -9.7, -9.9], "CCSD(T)": [-12.7, -12.5, -12.4, -12.2], "range": [3.4, 3.1, 2.7, 2.3]}, "ωB97M-V_log10_chance_per_collision": [-2.9, -2.9, -2.8, -2.8], "ωB97M-V_limited_at_300_°C_by": "a saddle", "ωB97M-V_tunnelling_factor_at_the_highest_saddle": [1.1, 1.1, 1.1, 1.0]}, "run_times": ["search over shapes, conformers and spins, with the learned potential OrbMol-v2, 4 runs (2 to 17 atoms): 9 to 54 s each on 4 vCPUs (AMD EPYC, Intel Xeon).", "ωB97X-D3(BJ) relaxations and vibrations, and single points in four functionals, in PySCF, 2 runs (16 to 17 atoms): 384 to 560 s each on 8 vCPUs (AMD EPYC).", "ωB97X-D3(BJ) relaxations and vibrations, and single points in four functionals, in PySCF, 2 runs (2 to 3 atoms): 7 to 18 s each on 4 vCPUs (AMD EPYC).", "search for a reaction's path, with the learned potential OrbMol-v2, 2 runs (19 atoms): 357 to 503 s each on 16 vCPUs (AMD EPYC).", "ωB97X-D3(BJ) saddle search and vibrations, and single points in four functionals, in PySCF (19 atoms): 763 s on 8 vCPUs (AMD EPYC).", "CCSD(T) in a triple-zeta basis, and MP2 in that and a quadruple-zeta one, in PySCF, 2 runs (16 to 19 atoms): 10,534 to 19,434 s each on 32 vCPUs (AMD EPYC, Intel Xeon).", "CCSD(T) in a triple-zeta basis, and MP2 in that and a quadruple-zeta one, in PySCF (17 atoms): 1,463 s on 16 vCPUs (AMD EPYC).", "CCSD(T) in a triple-zeta basis, and MP2 in that and a quadruple-zeta one, in PySCF, 2 runs (2 to 3 atoms): 5 s each on 4 vCPUs (AMD EPYC)."]}